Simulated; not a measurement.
{"formula": "Ba5GeSb2", "space_group": "Pnma", "property": "band gap", "method": {"name": "HSE06, without phonons or spin–orbit coupling, but for the values that name the coupling", "program": "dft", "known_error": "In our tests on 27 semiconductors to which it gave under 1 eV, HSE06 missed the measured gap by 0.2 eV on average."}, "notes": ["HSE06's band edges were sought on its k-mesh, at points where the ground state's bands lie at or near their edges, and where its own levels pointed to a narrower gap. So a place that symmetry doesn't fix is usually taken from those bands, and is only rough.", "The change that spin–orbit coupling makes to the gap is from HSE06 made self-consistent with it.", "Coordinates of k are in the reciprocal axes of the conventional cell."], "values": {"band_gap_eV": 0.88, "gap_type": "indirect, but nearly direct", "valence_top_at": "near k = (0, 0, 0.27)", "conduction_bottom_at": "Γ", "least_direct_gap_eV": 0.91, "least_direct_gap_at": "Γ", "band_gap_with_spin_orbit_eV": 0.87, "gap_type_with_spin_orbit": "indirect", "least_direct_gap_with_spin_orbit_eV": 0.91}, "structure": {"cell": {"a": 14.012, "b": 10.415, "c": 8.897}, "sites": [["Ba", "4c", 0.0003, 0.25, 0.0561], ["Ba", "4c", 0.2165, 0.25, 0.3283], ["Ba", "4c", 0.2988, 0.25, 0.8497], ["Ba", "8d", 0.0759, 0.0264, 0.6827], ["Ge", "4c", 0.4885, 0.25, 0.0594], ["Sb", "8d", 0.1686, 0.5058, 0.0618]], "relaxed_in": "r²SCAN+rVV10", "starting_structure": "a guess, made by putting other elements into another crystal's structure, and relaxing or resizing it with learned potentials"}, "ground_state": {"method": "r²SCAN+rVV10", "program": "dft", "energy_above_hull_meV_per_atom": 0, "band_gap_eV": 0.72, "band_gap_with_spin_orbit_eV": 0.72, "magnetic_order": "none"}, "notes_on_the_results": {"notes": ["At their nearest, the two edges' k-points lie 0.19 Å⁻¹ apart."]}, "run_times": {"this_property": ["HSE06 single point with band energies, 2 runs (32 atoms, 4 k-points): 27 s (bands at 1 k-point) and 59 s (bands at 8 k-points) on 32 vCPUs (AMD EPYC).", "HSE06+SOC single point with band energies (32 atoms, 4 k-points, bands at 1 k-point): 2.4 min on 32 vCPUs (AMD EPYC).", "Together these used 2.1 vCPU-hours."]}}